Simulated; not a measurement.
{"series": "Adsorption of the chlorosilanes on bare monoclinic WO₃(001)", "what_changes": "the number of Cl", "about": "These values are gathered from the members' own records, and the series may have further members that aren't given here. A pair of members is compared in the methods that have both. The methods disagree on it if two put it in opposite orders, each by more than any stated margin, and it's otherwise too close to tell if one is within that margin. Signs are counted likewise. A percentage is null where the mean size is within the margin. Agreement between methods doesn't show that they're right.", "quantities": [{"quantity": "adsorption energy, in eV", "methods_and_checks": ["Plane-wave PAW DFT, with one adsorbate in a periodic slab's cell. A learned potential proposed the poses, r²SCAN+rVV10 relaxed the best, and the other functionals took its lowest structure, which they relaxed again on metals and left as it was elsewhere, so another form may be lower in them. Each value is for the lowest structure found in which the adsorbate stays whole, counted from the clean slab and the free adsorbate, and is negative for binding. A member that reacted in every start, or in effect in its lowest structure, is missing. Reactions weren't searched for and no barrier was calculated, so a member with no remark on a lower product may be only metastable too. Members can also differ in their cell, as each one's coverage shows, and unlike surfaces in their slab's thickness and in how fully they're ended."], "members": [{"member": "SiH4", "note": "0.9 per nm²; H partly bonded to the surface's W at 2.26 Å; the search also met a lower product of a reaction, at -1.74 eV in r²SCAN+rVV10; that product may have a partly filled band, so its energy may depend more than usual on the coverage; its class is unchecked against measurements; its own record has a doubt", "r²SCAN+rVV10": -0.49, "rev-vdW-DF2": -0.4, "RPBE-D3": -0.42, "HSE06-D3": -0.54, "ωB97M-V": -0.48}, {"member": "SiH2Cl2", "note": "0.9 per nm²; Cl bonded to the surface's W at 2.98 Å; the search also met a lower product of a reaction, at -1.85 eV in r²SCAN+rVV10; that product may have a partly filled band, so its energy may depend more than usual on the coverage; its class is unchecked against measurements", "r²SCAN+rVV10": -0.62, "rev-vdW-DF2": -0.49, "RPBE-D3": -0.49, "HSE06-D3": -0.69, "ωB97M-V": -0.64}, {"member": "SiCl4", "note": "0.9 per nm²; Cl partly bonded to the surface's W at 3.09 Å; its class is unchecked against measurements", "r²SCAN+rVV10": -0.55, "rev-vdW-DF2": -0.41, "RPBE-D3": -0.44, "HSE06-D3": -0.67, "ωB97M-V": -0.57}], "agreement": {"margin": 0.05, "all methods": {"on_each_member's_sign": {"agree": 3, "disagree": 0}, "on_each_pair's_order": {"agree": 1, "disagree": 0, "too_close_to_tell": 2}}, "rev-vdW-DF2 against r²SCAN+rVV10": {"on_each_member's_sign": {"agree": 3, "disagree": 0}, "on_each_pair's_order": {"agree": 2, "disagree": 0, "too_close_to_tell": 1}, "mean_difference": 0.12, "mean_absolute_difference_as_percent_of_the_mean_size": 21.7, "mean_absolute_difference_in_changes_between_members_as_percent_of_their_mean_size": 38.5}, "RPBE-D3 against r²SCAN+rVV10": {"on_each_member's_sign": {"agree": 3, "disagree": 0}, "on_each_pair's_order": {"agree": 1, "disagree": 0, "too_close_to_tell": 2}, "mean_difference": 0.103, "mean_absolute_difference_as_percent_of_the_mean_size": 18.7, "mean_absolute_difference_in_changes_between_members_as_percent_of_their_mean_size": 46.2}, "HSE06-D3 against r²SCAN+rVV10": {"on_each_member's_sign": {"agree": 3, "disagree": 0}, "on_each_pair's_order": {"agree": 2, "disagree": 0, "too_close_to_tell": 1}, "mean_difference": -0.08, "mean_absolute_difference_as_percent_of_the_mean_size": 14.5, "mean_absolute_difference_in_changes_between_members_as_percent_of_their_mean_size": 53.8}, "ωB97M-V against r²SCAN+rVV10": {"on_each_member's_sign": {"agree": 3, "disagree": 0}, "on_each_pair's_order": {"agree": 3, "disagree": 0}, "mean_difference": -0.01, "mean_absolute_difference_as_percent_of_the_mean_size": 3.0, "mean_absolute_difference_in_changes_between_members_as_percent_of_their_mean_size": 23.1}}}]}